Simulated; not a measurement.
{"formula": "LiPmGeO4", "space_group": "Pbcn", "property": "effective masses", "method": {"name": "r²SCAN without spin–orbit coupling or phonons, as the bare bands' conductivity masses, averaged over each edge's carriers at 300 K", "program": "Our DFT code and BoltzTraP2 26.3.1"}, "notes": ["A carrier's mass is the harmonic mean over directions.", "The distance to the next band is the least at one k-point, among the states within 0.1 eV of the edge.", "Real 4f levels, which are left out, can lie within the gap, and then take the place of a band edge.", "The remaining notes are on the crystal's structure and ground state.", "Pm is calculated as trivalent, with its 4f electrons held in the core, so their moment and levels are left out. Its PAW file is pslibrary's, regenerated with an added f projector that was set by agreement with VASP.", "The gap in r²SCAN is usually too narrow, but the 4f levels that are left out, above all Pr's and Tb's, can really lie inside a wide gap, and make the real one narrower still."], "caution": "Some of these results are doubtful; see the notes after them.", "structure": {"cell": {"a": 5.088, "b": 11.85, "c": 5.375}, "sites": [["Li", "4c", 0, 0.2334, 0.25], ["Pm", "4c", 0, 0.8869, 0.25], ["Ge", "4c", 0, 0.6102, 0.25], ["O", "8d", 0.1765, 0.2972, 0.5469], ["O", "8d", 0.2495, 0.0424, 0.4158]], "relaxed_in": "r²SCAN", "starting_structure": "a guess, made by putting other elements into another crystal's structure, and relaxing or resizing it with learned potentials"}, "values": {"electron_mass_mₑ": 0.49, "electron_masses_by_direction_mₑ": {"along a": 0.43, "along b": 0.48, "along c": 0.57}, "electron_density_of_states_mass_mₑ": 0.48, "effective_density_of_conduction_states_at_300_K_per_cm3": 8.3e+18, "conduction_bottom_at": "Γ", "distance_to_the_next_conduction_band_eV": 0.47, "hole_mass_mₑ": 3.6, "hole_masses_by_direction_mₑ": {"along a": 2.4, "along c": 2.6, "along b": 27}, "hole_density_of_states_mass_mₑ": 4.6, "effective_density_of_valence_states_at_300_K_per_cm3": 2.4e+20, "valence_top_at": "Γ", "distance_to_the_next_valence_band_eV": 0.0}, "ground_state": {"method": "r²SCAN", "program": "our DFT code", "energy_above_hull_meV_per_atom": 0, "magnetic_order_without_4f_moments": "none"}, "notes_on_the_results": {"on_the_method": {"known_error": "We have no test on bands as narrow as its holes', whose masses depend strongly on the functional, and whose real carriers often hop as small polarons."}}, "run_times": {"this_property": ["Our DFT code, r²SCAN single point with band energies, 5 runs (28 atoms, 36 k-points): from 23 s (bands at 40 k-points) to 52 s (bands at 164 k-points) on 16 vCPUs (Intel Xeon), summing to 3.3 min.", "Our DFT code, r²SCAN single point with band energies (28 atoms, 36 k-points, bands at 9 k-points): 15 s on 4 vCPUs (Intel Xeon).", "BoltzTraP2, band interpolation and Boltzmann transport (28 atoms, 9 bands, 287 irreducible k-points): 9 s on 4 vCPUs (AMD EPYC).", "Together these used 54 vCPU-minutes."]}}